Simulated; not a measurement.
{"material": "amorphous Al₅₉Y₃₅Si₆ oxide", "family": "silicate, aluminate and oxynitride glasses", "design": {"Al": 59, "Mg": 0, "Sr": 0, "La": 0, "Y": 35, "Sc": 0, "Ta": 0, "Ti": 0, "nitrogen": 0}, "nominal_atomic_percent": {"Al": 23.32, "Y": 13.83, "Si": 2.37, "O": 60.47}, "method": "One small cell of this glass, which a learned potential quenched from the melt. r²SCAN in the DFT code relaxed the atoms without spin, in a cell whose volume the potential had set, and HSE06 was run on the result. A gap lies between a cell's highest filled and lowest empty levels at Γ, so tail and defect states count. The formation energy is from the elements' crystals and O₂ and N₂ molecules, with no correction. The quench is many orders of magnitude faster than any real melt's, and the glass has no hydrogen or pores, so a deposited film may be denser or lighter. This composition may crystallise or unmix when it is really melted.", "check_against_measurements": "None of these values has been checked against measurements.", "atoms_in_the_cell": {"Al": 19, "O": 49, "Si": 2, "Y": 11}, "shows_crystalline_order": false, "formation_energy_ev_per_atom": -3.356, "r2scan_gap_ev": 4.17, "hse06_gap_ev": 5.203, "relaxation": {"converged": true, "steps": 7, "energy_change_ev": -0.086, "largest_force_left_ev_per_angstrom": 0.046}, "structure_from_the_learned_potential": {"cubic_cell_side_angstrom": 10.09, "positions_angstrom": {"Al": [[6.387, 0.738, 8.872], [2.382, 0.286, 1.643], [1.088, 4.58, 1.821], [7.054, 6.897, 3.111], [7.86, 4.58, 1.283], [5.395, 2.083, 1.499], [9.344, 7.472, 5.162], [1.622, 0.718, 8.692], [2.753, 7.43, 1.806], [8.284, 8.158, 8.253], [1.02, 7.732, 7.528], [2.021, 9.187, 4.525], [7.394, 9.634, 1.278], [5.045, 5.108, 1.665], [7.311, 2.005, 3.472], [9.856, 0.165, 3.331], [6.363, 6.979, 6.173], [7.405, 0.843, 6.385], [3.393, 5.596, 7.51]], "O": [[6.306, 5.273, 0.414], [1.682, 4.152, 3.407], [6.9, 3.181, 1.997], [6.055, 5.211, 5.995], [0.181, 1.725, 8.375], [9.505, 3.981, 1.989], [5.325, 8.286, 5.615], [8.263, 6.232, 2.026], [7.5, 9.69, 7.639], [1.115, 2.577, 5.859], [6.716, 0.821, 4.779], [7.678, 8.329, 10.058], [1.344, 4.061, 0.141], [6.43, 8.359, 2.364], [4.25, 3.579, 1.532], [2.985, 1.534, 7.924], [9.021, 1.351, 6.033], [4.21, 4.314, 8.406], [3.328, 0.214, 5.201], [1.607, 1.232, 0.335], [1.974, 8.761, 1.038], [0.036, 5.938, 4.851], [4.008, 0.851, 1.926], [7.622, 7.188, 4.779], [9.308, 3.821, 7.007], [9.802, 7.204, 9.067], [1.745, 9.167, 8.233], [3.007, 8.014, 3.475], [7.706, 0.845, 0.011], [9.108, 9.612, 1.869], [3.175, 4.836, 5.941], [1.35, 6.337, 1.907], [6.488, 0.811, 2.302], [7.495, 3.6, 4.448], [7.071, 6.903, 7.811], [5.836, 5.489, 3.327], [9.074, 1.717, 3.273], [6.506, 1.943, 7.469], [4.146, 6.578, 1.208], [9.466, 7.957, 6.827], [2.015, 7.983, 5.928], [4.952, 3.159, 4.512], [0.069, 8.811, 4.309], [5.453, 2.136, 9.789], [1.72, 6.094, 7.847], [8.4, 3.938, 9.734], [4.31, 7.035, 7.879], [5.165, 9.511, 8.947], [1.519, 0.372, 3.198]], "Si": [[9.956, 2.323, 6.881], [6.032, 4.33, 4.619]], "Y": [[5.632, 7.411, 9.622], [9.784, 7.698, 1.064], [9.4, 2.082, 0.579], [2.159, 6.037, 4.54], [5.135, 9.677, 3.803], [0.01, 5.001, 8.679], [9.764, 3.748, 4.391], [3.868, 9.098, 7.15], [3.284, 2.538, 5.845], [3.27, 2.91, 9.755], [6.409, 3.92, 8.442]]}}, "structure_relaxed_by_dft": {"cubic_cell_side_angstrom": 10.09, "positions_angstrom": {"Al": [[6.402, 0.719, 8.875], [2.375, 0.286, 1.617], [1.125, 4.566, 1.831], [7.051, 6.896, 3.122], [7.872, 4.589, 1.309], [5.407, 2.087, 1.495], [9.358, 7.454, 5.174], [1.6, 0.761, 8.664], [2.743, 7.432, 1.795], [8.288, 8.118, 8.277], [1.064, 7.742, 7.491], [2.033, 9.175, 4.504], [7.387, 9.61, 1.289], [5.046, 5.112, 1.638], [7.319, 1.995, 3.473], [9.851, 0.147, 3.34], [6.343, 6.99, 6.177], [7.408, 0.801, 6.391], [3.416, 5.613, 7.528]], "O": [[6.338, 5.285, 0.439], [1.708, 4.112, 3.428], [6.94, 3.147, 1.985], [6.014, 5.237, 5.954], [0.165, 1.788, 8.375], [9.533, 3.993, 1.999], [5.334, 8.31, 5.599], [8.281, 6.231, 2.069], [7.513, 9.658, 7.654], [1.039, 2.659, 5.883], [6.712, 0.818, 4.784], [7.665, 8.319, 10.067], [1.379, 4.079, 0.141], [6.411, 8.341, 2.367], [4.269, 3.574, 1.537], [2.957, 1.589, 7.883], [9.019, 1.323, 6.04], [4.263, 4.387, 8.479], [3.318, 0.226, 5.179], [1.602, 1.238, 0.318], [1.951, 8.754, 1.033], [0.079, 5.935, 4.86], [4.003, 0.848, 1.891], [7.635, 7.185, 4.788], [9.183, 3.823, 7.038], [9.748, 7.146, 9.11], [1.72, 9.204, 8.208], [3.028, 8.025, 3.453], [7.72, 0.827, 0.022], [9.086, 9.57, 1.902], [3.149, 4.814, 5.985], [1.363, 6.321, 1.95], [6.474, 0.8, 2.306], [7.483, 3.596, 4.447], [7.06, 6.887, 7.812], [5.833, 5.487, 3.305], [9.083, 1.711, 3.258], [6.529, 1.91, 7.474], [4.129, 6.567, 1.198], [9.489, 7.924, 6.847], [2.048, 7.973, 5.916], [4.931, 3.175, 4.488], [0.09, 8.797, 4.32], [5.473, 2.135, 9.782], [1.74, 6.122, 7.876], [8.411, 3.943, 9.759], [4.313, 7.078, 7.844], [5.163, 9.513, 8.966], [1.509, 0.367, 3.176]], "Si": [[9.878, 2.357, 6.889], [6.025, 4.332, 4.603]], "Y": [[5.615, 7.413, 9.605], [9.785, 7.669, 1.095], [9.373, 2.09, 0.601], [2.21, 6.039, 4.526], [5.132, 9.673, 3.777], [0.037, 4.994, 8.663], [9.765, 3.781, 4.367], [3.872, 9.133, 7.135], [3.201, 2.542, 5.73], [3.299, 2.923, 9.732], [6.452, 3.886, 8.473]]}}, "run_times": ["a learned potential's quench at 7 K/ps in LAMMPS, 4 melts to a run, 4 runs (400 to 402 atoms): 2,467 to 4,592 s each on 4 vCPUs (AMD EPYC, Intel Xeon).", "a learned potential's quench of 6 small cells in LAMMPS (81 atoms): 138 s on 4 vCPUs (AMD EPYC).", "r²SCAN relaxation, 6 runs (81 atoms): 33 to 120 s each on 16 vCPUs (AMD EPYC, Intel Xeon).", "r²SCAN single point, 6 runs (81 atoms): 5 to 11 s each on 16 vCPUs (AMD EPYC).", "HSE06 single point, 6 runs (81 atoms): 11 to 36 s each on 16 vCPUs (AMD EPYC, Intel Xeon)."]}